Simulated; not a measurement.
{"material": "Cmcm CaPtO₃(110) on I4/mmm Ba₂ZrS₄(001)", "family": "junctions of semiconductors and insulators", "design": {"substrate": "Ba2ZrS4", "film": "CaPtO3", "fit": 1}, "method": "One abrupt interface between two stoichiometric slabs in vacuum, at 0 K, with the film strained to the substrate. Indices are on the axes of each space group's standard setting. Each crystal was relaxed beforehand in r²SCAN+rVV10 in VASP. The learned potential PET-MAD ranked its faces and endings, and with D3 chose the arrangement, and but for magnetic metals and some other magnets set the film's thinning and inner displacements and each slab's far face, which DFT holds as they are. r²SCAN+rVV10 in our DFT code (PAW, 480 eV, dipole correction) relaxed up to 6 Å on each side of the interface, and the same atoms of each slab alone, for up to three pairs of endings. The values are those of the pair with the highest work of separation less the cost of its two cuts, which is the potential's less what the bare slabs gain in DFT. Band edges are those of the unstrained bulk crystals in HSE06, plus any spin–orbit shift from r²SCAN in VASP, lined up by the atoms' potentials in each slab's middle, and followed to the interface along any field there.", "check_against_measurements": {"summary": "The valence offsets were compared with published measurements on 103 pairs, whatever face was measured, and the conduction offsets on 40, many of them derived from measured gaps. They were 0.91 and 0.93 eV off (root mean square). Half of the valence offsets were within 0.38 eV, but 19 missed by over 1 eV, and the worst by 3.9 eV. Sorted afterwards, those with a face that is said to be made neutral by a partly filled plane, or with a warning of a field, did no better than predicting no change, and those with a gap of over 6 eV were about 1.2 eV off. The work and the dipole are unchecked. About a fifth of the library was added after this comparison: most of its magnets, ordered alloys and semimetals, every crystal of over 24 atoms, and those with Pr, Nd or a noble gas.", "properties": {"valence offset": {"bar": "missed, with a mean error in a change of 0.92 eV, against a bar of 0.35 and 1.76 for predicting no change", "least_change_taken_as_resolved": "0.95 eV"}, "conduction offset": {"bar": "missed, with a mean error in a change of 0.70 eV, against a bar of 0.35 and 1.42 for predicting no change", "least_change_taken_as_resolved": "0.95 eV"}}}, "known_limit": "Our DFT code often warns that a k-mesh, which is shifted off Γ, lacks the crystal's symmetry. For 107 bulk crystals with that warning, the HSE06 gaps were within 0.1 eV of VASP's. Its effect on the slabs is untested.", "warnings": ["Nothing tests how far the two crystals would react in time, or whether this interface could be grown. Other faces, endings or oxygen contents can give very different values."], "caution": "Some of these results are doubtful; see the notes after them.", "substrate": {"formula": "Ba2ZrS4", "space_group": "I4/mmm", "lattice_lengths_A": [4.958, 4.958, 15.764], "face": "(001)", "cells_in_the_ending": 1, "outer_planes_before_relaxing": "S, Ba at 0.3 Å, ZrS₂ at 2.6 Å", "on_the_relaxed_bare_face": "each element's outermost atom lies at a depth of 0.0 Å for S, 0.4 Å for Ba and 2.5 Å for Zr", "hse06_gap_eV": 1.36, "r2scan_rvv10_gap_without_spin_orbit_coupling_eV": 0.9, "spin_orbit_coupling_included": true, "bare_ionisation_energy_eV": 4.93, "bare_electron_affinity_eV": 3.57}, "film": {"formula": "CaPtO3", "space_group": "Cmcm", "lattice_lengths_A": [3.142, 9.849, 7.357], "face": "(110)", "cells_in_the_ending": 1, "outer_planes_before_relaxing": "O₂, Ca at 0.4 Å, Pt₂O at 1.0 Å, O at 1.4 Å", "on_the_relaxed_bare_face": "each element's outermost atom lies at a depth of 0.0 Å for O, 0.4 Å for Ca and 1.2 Å for Pt", "note": "The lattice lengths are the unstrained crystal's, and the bare levels the strained film's.", "hse06_gap_eV": 3.11, "r2scan_rvv10_gap_without_spin_orbit_coupling_eV": 1.64, "spin_orbit_coupling_included": true, "bare_ionisation_energy_eV": 6.44, "bare_electron_affinity_eV": 3.33}, "fit": "2 cells of CaPtO₃(110) on 3 of Ba₂ZrS₄(001), with [1-10] along [010], in 73.8 Å² and 223 atoms; the film is strained by +1.1% and −4.1% in the plane and +1.2% along its normal", "values": {"valence_offset_eV": 0.72, "conduction_offset_eV": 2.47, "work_of_separation_J_per_m2": 1.27, "shortest_distance_across_A": 2.32, "interface_dipole_eV": 2.23, "alignment": "staggered (type II), with the lower conduction edge in Ba₂ZrS₄ and the higher valence edge in CaPtO₃"}, "standard_errors": {"valence_offset_eV": 0.2, "conduction_offset_eV": 0.2, "interface_dipole_eV": 0.2}, "definitions": {"valence_offset_eV": "The film's valence edge less the substrate's.", "conduction_offset_eV": "The film's conduction edge less the substrate's.", "work_of_separation_J_per_m2": "The energy to part the interface into two relaxed slabs, with the film still strained.", "shortest_distance_across_A": "The shortest distance between an atom of the substrate and one of the film.", "interface_dipole_eV": "How far joining raises the film's levels against the substrate's, from where a common vacuum level puts them.", "standard_errors": "Rough allowances for tied endings, a field in a slab, charge in r²SCAN's bands or a semimetal's gap on the k-mesh. They aren't statistical, and leave out the method's own error."}, "search": ["the learned potential PET-MAD, with D3's dispersion, relaxed 32 placings of 2 pairs of endings, and has a work of separation of 1.40 J/m² for this one", "Ba₂ZrS₄ ends, before relaxing and in one cell of its face, in S, Ba at 0.3 Å, ZrS₂ at 2.6 Å", "CaPtO₃ ends, before relaxing and in one cell of its face, in O₂, Ca at 0.4 Å, Pt₂O at 1.0 Å, O at 1.4 Å"], "other_endings": ["in the same DFT with CaPtO₃ ending in O, O at 0.8 Å, Ca at 1.1 Å, Pt₂O at 1.8 Å (the cut goes through a plane of O₂, and leaves it partly filled, with O), which ranks 0.40 J/m² behind: valence offset −0.85 eV, conduction offset +0.90 eV, dipole +0.90 eV and work of separation 1.03 J/m², with a bare ionisation energy of 6.68 eV for CaPtO₃ and O–Ba nearest across (its joined cell's furthest atom, of O, moved 2.59 Å; less sure, for next to no gap in the joined cell, states deep in a bare slab's gap, a rearranged joined cell and a rearranged bare slab)"], "bonding": "shortest distance across 2.32 Å (O–Ba, the film's atom first); contacts within 1.17 times their covalent radii and 0.7 Å of both atoms' shortest: O–Ba 12.2 per nm² at 2.32–3.17 Å, Pt–S 5.4 per nm² at 2.59–2.68 Å, Ca–S 5.4 per nm² at 2.62–3.08 Å, Ca–Ba 1.4 per nm² at 3.01 Å", "structure": {"cell_A": [[4.958, 0.0, 0.0], [0.0, 14.875, 0.0], [0.0, 0.0, 60.48]], "symbols": "S Ba Zr S S Ba S S Ba Zr S S Ba S S Ba Zr S S Ba S S Ba Zr S S Ba S S Ba Zr S S Ba S S Ba Zr S S Ba S S Ba Zr S S Ba S S Ba Zr S S Ba S S Ba Zr S S Ba S O O Ca O Pt Pt O Ca O O O O Ca O Pt Pt O Ca O O O O Ca O Pt Pt O Ca O O O O Ca O Pt Pt O Ca O O O O Ca O Pt Pt O Ca O O O O Ca O Pt Pt O Ca O O O O Ca O Pt Pt O Ca O O O O Ca O Pt Pt O Ca O O O O Ca O Pt Pt O Ca O O O O Ca O Pt Pt O Ca O O O O Ca O Pt Pt O Ca O O O O Ca O Pt Pt O Ca O O O O Ca O Pt Pt O Ca O O O O Ca O Pt Pt O Ca O O O O Ca O Pt Pt O Ca O O O O Ca O Pt Pt O Ca O O", "substrate_atoms": 63, "positions_from_the_learned_potential_A": [[4.95, 4.95, 7.32], [2.49, 2.48, 7.75], [0.0, 4.96, 9.86], [2.48, 4.96, 9.89], [0.01, 2.48, 9.89], [2.48, 2.48, 12.13], [0.0, 0.0, 12.47], [2.48, 2.48, 15.19], [0.0, 0.0, 15.54], [2.48, 2.48, 17.77], [4.96, 2.48, 17.77], [2.48, 4.96, 17.77], [4.96, 4.96, 20.01], [2.48, 2.48, 20.35], [4.96, 4.96, 23.08], [2.48, 2.48, 23.42], [0.02, 0.03, 25.58], [2.49, 0.05, 25.46], [0.04, 2.48, 25.42], [2.61, 2.48, 27.63], [4.92, 0.63, 28.23], [4.95, 9.91, 7.32], [2.49, 7.44, 7.75], [0.0, 9.91, 9.86], [2.48, 9.91, 9.89], [0.01, 7.44, 9.89], [2.48, 7.44, 12.13], [0.0, 4.96, 12.47], [2.48, 7.44, 15.19], [0.0, 4.96, 15.54], [2.48, 7.44, 17.77], [4.96, 7.44, 17.77], [2.48, 9.92, 17.77], [4.96, 9.92, 20.01], [2.48, 7.44, 20.35], [4.96, 9.92, 23.08], [2.48, 7.44, 23.42], [0.02, 4.93, 25.58], [2.49, 4.91, 25.47], [0.09, 7.44, 25.86], [2.73, 6.67, 28.05], [4.92, 4.34, 28.23], [4.95, 14.87, 7.32], [2.49, 12.39, 7.75], [0.0, 14.87, 9.86], [2.48, 14.87, 9.89], [0.01, 12.39, 9.89], [2.48, 12.4, 12.13], [0.0, 9.92, 12.47], [2.48, 12.4, 15.19], [0.0, 9.92, 15.54], [2.48, 12.4, 17.77], [4.96, 12.4, 17.77], [2.48, 14.88, 17.77], [4.96, 14.88, 20.01], [2.48, 12.4, 20.35], [4.96, 14.88, 23.08], [2.48, 12.4, 23.42], [4.93, 9.91, 25.54], [2.46, 9.92, 25.74], [0.08, 12.39, 25.86], [2.73, 13.17, 28.05], [4.13, 9.92, 28.9], [2.19, 8.21, 53.16], [2.19, 11.66, 53.16], [3.31, 13.65, 52.71], [0.18, 9.93, 52.4], [0.76, 11.75, 51.94], [0.76, 0.67, 51.94], [1.36, 13.65, 51.65], [3.05, 9.93, 51.65], [3.88, 0.32, 50.88], [3.88, 12.09, 50.88], [1.2, 8.36, 50.02], [1.2, 11.49, 50.02], [2.34, 13.64, 49.65], [3.81, 9.92, 49.34], [4.49, 11.78, 48.96], [4.49, 0.63, 48.96], [0.24, 13.64, 48.67], [1.82, 9.92, 48.24], [2.83, 0.31, 47.82], [2.83, 12.1, 47.82], [0.26, 8.38, 47.07], [0.26, 11.47, 47.07], [1.34, 13.64, 46.69], [2.85, 9.92, 46.19], [3.57, 11.78, 45.93], [3.57, 0.63, 45.93], [4.28, 13.64, 45.66], [0.84, 9.92, 45.17], [1.91, 0.31, 44.79], [1.92, 12.1, 44.78], [4.31, 8.38, 44.04], [4.31, 11.47, 44.04], [0.42, 13.64, 43.66], [1.94, 9.92, 43.16], [2.65, 11.78, 42.9], [2.65, 0.63, 42.9], [3.37, 13.64, 42.63], [4.88, 9.92, 42.14], [1.0, 0.31, 41.76], [1.0, 12.1, 41.75], [3.39, 8.38, 41.01], [3.39, 11.47, 41.01], [4.47, 13.64, 40.63], [1.02, 9.92, 40.13], [1.74, 11.78, 39.87], [1.74, 0.63, 39.87], [2.45, 13.64, 39.6], [3.96, 9.92, 39.1], [0.08, 0.31, 38.73], [0.08, 12.1, 38.72], [2.47, 8.38, 37.98], [2.47, 11.47, 37.98], [3.55, 13.64, 37.6], [0.1, 9.92, 37.1], [0.82, 11.78, 36.83], [0.82, 0.63, 36.84], [1.54, 13.64, 36.57], [3.05, 9.92, 36.07], [4.13, 0.31, 35.7], [4.13, 12.1, 35.69], [1.54, 8.38, 34.97], [1.54, 11.47, 34.96], [2.61, 13.67, 34.54], [4.15, 9.92, 34.13], [4.85, 11.8, 33.83], [4.86, 0.63, 33.76], [0.61, 13.64, 33.5], [2.01, 9.92, 33.25], [3.26, 0.33, 32.53], [3.23, 12.23, 32.69], [0.63, 8.43, 32.0], [0.63, 11.41, 32.0], [1.55, 13.65, 31.39], [3.24, 9.92, 31.52], [3.89, 11.63, 30.87], [4.0, 0.51, 30.6], [4.52, 13.45, 30.21], [1.42, 9.92, 30.21], [2.29, 0.34, 29.63], [2.15, 11.98, 29.97], [2.19, 0.77, 53.16], [2.19, 4.23, 53.16], [3.31, 6.22, 52.71], [0.18, 2.49, 52.4], [0.76, 4.32, 51.94], [0.76, 8.11, 51.94], [1.36, 6.21, 51.65], [3.05, 2.49, 51.65], [3.88, 7.76, 50.88], [3.88, 4.66, 50.88], [1.2, 0.92, 50.02], [1.2, 4.05, 50.02], [2.34, 6.21, 49.65], [3.81, 2.49, 49.34], [4.49, 4.34, 48.96], [4.49, 8.07, 48.96], [0.24, 6.2, 48.67], [1.82, 2.49, 48.24], [2.83, 7.75, 47.82], [2.83, 4.66, 47.82], [0.26, 0.94, 47.07], [0.26, 4.03, 47.07], [1.34, 6.21, 46.69], [2.85, 2.49, 46.19], [3.57, 4.34, 45.93], [3.57, 8.06, 45.93], [4.28, 6.2, 45.66], [0.84, 2.49, 45.17], [1.91, 7.75, 44.79], [1.92, 4.66, 44.78], [4.31, 0.94, 44.04], [4.31, 4.03, 44.04], [0.42, 6.21, 43.66], [1.94, 2.49, 43.16], [2.65, 4.34, 42.9], [2.65, 8.06, 42.9], [3.37, 6.2, 42.63], [4.88, 2.49, 42.14], [1.0, 7.75, 41.76], [1.0, 4.66, 41.75], [3.39, 0.94, 41.01], [3.39, 4.03, 41.01], [4.47, 6.21, 40.63], [1.02, 2.49, 40.13], [1.74, 4.34, 39.87], [1.74, 8.06, 39.87], [2.45, 6.2, 39.6], [3.96, 2.49, 39.1], [0.08, 7.75, 38.73], [0.08, 4.66, 38.72], [2.47, 0.94, 37.98], [2.47, 4.03, 37.98], [3.55, 6.21, 37.6], [0.1, 2.49, 37.1], [0.82, 4.34, 36.83], [0.82, 8.06, 36.84], [1.54, 6.2, 36.57], [3.05, 2.49, 36.07], [4.13, 7.75, 35.7], [4.13, 4.66, 35.69], [1.54, 0.96, 34.93], [1.54, 4.02, 34.93], [2.61, 6.18, 34.54], [4.17, 2.48, 34.06], [4.86, 4.34, 33.76], [4.85, 8.05, 33.83], [0.61, 6.2, 33.5], [2.24, 2.49, 32.97], [3.24, 7.62, 32.69], [3.26, 4.64, 32.52], [0.68, 0.94, 31.9], [0.68, 4.03, 31.9], [1.55, 6.2, 31.39], [3.36, 2.48, 30.76], [4.0, 4.45, 30.59], [3.89, 8.21, 30.87], [4.52, 6.39, 30.21], [1.12, 2.48, 30.24], [2.15, 7.86, 29.97], [2.29, 4.62, 29.63]], "relaxed_positions_A": [[4.95, 4.95, 7.32], [2.49, 2.48, 7.75], [0.0, 4.96, 9.86], [2.48, 4.96, 9.89], [0.01, 2.48, 9.89], [2.48, 2.48, 12.13], [0.0, 0.0, 12.47], [2.48, 2.48, 15.19], [0.0, 0.0, 15.54], [2.48, 2.48, 17.77], [4.96, 2.48, 17.77], [2.48, 4.96, 17.77], [4.96, 4.96, 20.01], [2.48, 2.48, 20.35], [4.96, 4.96, 23.08], [2.48, 2.48, 23.42], [0.05, 0.04, 25.61], [2.51, 0.07, 25.48], [0.05, 2.48, 25.41], [2.63, 2.48, 27.69], [4.94, 0.59, 28.21], [4.95, 9.91, 7.32], [2.49, 7.44, 7.75], [0.0, 9.91, 9.86], [2.48, 9.91, 9.89], [0.01, 7.44, 9.89], [2.48, 7.44, 12.13], [0.0, 4.96, 12.47], [2.48, 7.44, 15.19], [0.0, 4.96, 15.54], [2.48, 7.44, 17.77], [4.96, 7.44, 17.77], [2.48, 9.92, 17.77], [4.96, 9.92, 20.01], [2.48, 7.44, 20.35], [4.96, 9.92, 23.08], [2.48, 7.44, 23.42], [0.05, 4.92, 25.61], [2.51, 4.89, 25.48], [0.09, 7.43, 25.85], [2.72, 6.71, 28.05], [4.94, 4.38, 28.21], [4.95, 14.87, 7.32], [2.49, 12.39, 7.75], [0.0, 14.87, 9.86], [2.48, 14.87, 9.89], [0.01, 12.39, 9.89], [2.48, 12.4, 12.13], [0.0, 9.92, 12.47], [2.48, 12.4, 15.19], [0.0, 9.92, 15.54], [2.48, 12.4, 17.77], [4.96, 12.4, 17.77], [2.48, 14.88, 17.77], [4.96, 14.88, 20.01], [2.48, 12.4, 20.35], [4.96, 14.88, 23.08], [2.48, 12.4, 23.42], [4.93, 9.92, 25.56], [2.47, 9.92, 25.7], [0.09, 12.4, 25.85], [2.72, 13.13, 28.05], [4.15, 9.92, 28.84], [2.19, 8.2, 53.16], [2.19, 11.66, 53.16], [3.3, 13.65, 52.71], [0.17, 9.93, 52.39], [0.76, 11.75, 51.94], [0.75, 0.66, 51.94], [1.36, 13.65, 51.65], [3.04, 9.93, 51.65], [3.88, 0.32, 50.88], [3.88, 12.09, 50.87], [1.2, 8.35, 50.02], [1.19, 11.49, 50.02], [2.33, 13.64, 49.65], [3.8, 9.92, 49.33], [4.49, 11.77, 48.95], [4.49, 0.63, 48.96], [0.24, 13.64, 48.67], [1.81, 9.92, 48.24], [2.82, 0.31, 47.82], [2.82, 12.1, 47.81], [0.26, 8.38, 47.07], [0.26, 11.46, 47.06], [1.33, 13.64, 46.68], [2.84, 9.92, 46.19], [3.56, 11.78, 45.92], [3.56, 0.62, 45.93], [4.28, 13.64, 45.66], [0.83, 9.92, 45.16], [1.91, 0.31, 44.78], [1.91, 12.1, 44.78], [4.3, 8.38, 44.04], [4.3, 11.46, 44.03], [0.42, 13.64, 43.65], [1.93, 9.92, 43.16], [2.65, 11.78, 42.89], [2.65, 0.62, 42.9], [3.36, 13.64, 42.63], [4.87, 9.92, 42.13], [0.99, 0.31, 41.75], [0.99, 12.1, 41.75], [3.38, 8.38, 41.0], [3.38, 11.46, 41.0], [4.46, 13.64, 40.62], [1.01, 9.92, 40.13], [1.73, 11.78, 39.86], [1.73, 0.62, 39.86], [2.44, 13.64, 39.59], [3.96, 9.92, 39.1], [0.08, 0.31, 38.72], [0.08, 12.1, 38.72], [2.47, 8.38, 37.97], [2.47, 11.46, 37.97], [3.54, 13.64, 37.59], [0.1, 9.92, 37.1], [0.81, 11.78, 36.83], [0.81, 0.62, 36.83], [1.53, 13.64, 36.56], [3.04, 9.92, 36.07], [4.12, 0.31, 35.69], [4.12, 12.1, 35.69], [1.54, 8.39, 34.97], [1.54, 11.45, 34.96], [2.61, 13.67, 34.55], [4.14, 9.92, 34.12], [4.84, 11.79, 33.83], [4.86, 0.63, 33.77], [0.61, 13.64, 33.51], [2.02, 9.92, 33.25], [3.25, 0.33, 32.54], [3.24, 12.23, 32.69], [0.63, 8.43, 32.01], [0.63, 11.41, 32.0], [1.56, 13.65, 31.41], [3.24, 9.92, 31.5], [3.9, 11.64, 30.88], [3.99, 0.52, 30.62], [4.53, 13.46, 30.25], [1.41, 9.92, 30.23], [2.29, 0.33, 29.64], [2.16, 11.99, 29.99], [2.19, 0.77, 53.16], [2.19, 4.22, 53.16], [3.3, 6.21, 52.71], [0.17, 2.49, 52.39], [0.76, 4.31, 51.94], [0.75, 8.1, 51.94], [1.36, 6.21, 51.65], [3.04, 2.49, 51.65], [3.88, 7.75, 50.88], [3.88, 4.65, 50.87], [1.2, 0.92, 50.02], [1.19, 4.05, 50.02], [2.33, 6.2, 49.65], [3.8, 2.48, 49.33], [4.49, 4.34, 48.95], [4.49, 8.06, 48.96], [0.24, 6.2, 48.67], [1.81, 2.48, 48.24], [2.82, 7.74, 47.82], [2.82, 4.66, 47.81], [0.26, 0.94, 47.07], [0.26, 4.03, 47.06], [1.33, 6.2, 46.68], [2.84, 2.48, 46.19], [3.56, 4.34, 45.92], [3.56, 8.06, 45.93], [4.28, 6.2, 45.66], [0.83, 2.48, 45.16], [1.91, 7.74, 44.78], [1.91, 4.66, 44.78], [4.3, 0.94, 44.04], [4.3, 4.03, 44.03], [0.42, 6.2, 43.65], [1.93, 2.48, 43.16], [2.65, 4.34, 42.89], [2.65, 8.06, 42.9], [3.36, 6.2, 42.63], [4.87, 2.48, 42.13], [0.99, 7.74, 41.75], [0.99, 4.66, 41.75], [3.38, 0.94, 41.0], [3.38, 4.03, 41.0], [4.46, 6.2, 40.62], [1.01, 2.48, 40.13], [1.73, 4.34, 39.86], [1.73, 8.06, 39.86], [2.44, 6.2, 39.59], [3.96, 2.48, 39.1], [0.08, 7.74, 38.72], [0.08, 4.66, 38.72], [2.47, 0.94, 37.97], [2.47, 4.03, 37.97], [3.54, 6.2, 37.59], [0.1, 2.48, 37.1], [0.81, 4.34, 36.83], [0.81, 8.06, 36.83], [1.53, 6.2, 36.56], [3.04, 2.48, 36.07], [4.12, 7.74, 35.69], [4.12, 4.66, 35.69], [1.54, 0.96, 34.93], [1.54, 4.0, 34.93], [2.61, 6.18, 34.55], [4.16, 2.48, 34.06], [4.86, 4.34, 33.77], [4.84, 8.05, 33.83], [0.61, 6.2, 33.51], [2.22, 2.48, 32.99], [3.24, 7.61, 32.69], [3.25, 4.63, 32.54], [0.68, 0.94, 31.92], [0.68, 4.02, 31.92], [1.56, 6.19, 31.41], [3.35, 2.48, 30.77], [3.99, 4.45, 30.62], [3.9, 8.2, 30.88], [4.53, 6.38, 30.25], [1.11, 2.48, 30.29], [2.16, 7.85, 29.99], [2.29, 4.63, 29.64]], "largest_force_eV_per_A": 0.018}, "notes_on_the_results": {"warnings": ["The slab of Ba₂ZrS₄ carries a field, by which its levels are put 0.25 eV lower at the interface than in its middle. The values are less sure for that.", "Alone, the slab of CaPtO₃ has states deep in its gap, as a face that isn't fully reconstructed does. Its bare levels, the dipole and the work may therefore be far from a real surface's, and so may the line-up where the crystals hardly bond.", "In r²SCAN's narrower gaps the two crystals' bands overlap, so charge that passes between them may make the offsets too small.", "The crystals have begun to react or mix, and the values include that. These atoms have lost at least half of their shortest bonds to their own crystal, and are bonded to the other: 1 S of Ba₂ZrS₄ (from Zr to Ca)."]}, "run_times": ["structure search with the learned potential PET-MAD and D3 (223 atoms): 627 s on 16 vCPUs (AMD EPYC).", "r²SCAN+rVV10 potentials and edges of a bulk crystal in our DFT code, 2 runs (7 to 10 atoms): 5 to 7 s each on 16 vCPUs (AMD EPYC).", "HSE06 band edges of a bulk crystal in our DFT code, 2 runs (7 to 10 atoms): 6 to 10 s each on 16 vCPUs (AMD EPYC).", "r²SCAN+rVV10 relaxation of a slab in our DFT code, 5 runs (63 to 223 atoms): 27 to 1,997 s each on 16 vCPUs (AMD EPYC, Intel Xeon).", "r²SCAN+rVV10 single point of a slab in our DFT code, 5 runs (63 to 223 atoms): 19 to 426 s each on 16 vCPUs (AMD EPYC, Intel Xeon)."]}